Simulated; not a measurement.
{"formula": "Li7SbAs4", "space_group": "C2/c", "property": "Bader charges", "method": {"name": "r²SCAN, with Bader's analysis of the density", "program": "our DFT code", "known_error": "In our tests on over 100 crystals, our DFT code's and VASP's mean charges of an element differed by 0.01 e in the median, and by about 0.3 e at most, in perchlorates, where our DFT code's match a calculation with all the electrons."}, "notes": ["A Bader charge is not an oxidation state: in a salt it's usually smaller, and in an alloy it also counts how the atoms share the space.", "Our own script averages the atoms' charges, and gives any maximum of the density on a bond between two like atoms of a non-metal or metalloid to those atoms.", "The values leave out spin–orbit coupling."], "caution": "The crystal's structure or ground state is in some doubt; see the notes after the results.", "structure": {"cell": {"a": 13.671, "b": 6.175, "c": 12.292, "beta": 116.49}, "sites": [["Li", "4e", 0, 0.2406, 0.25], ["Li", "8f", -0.0001, 0.2493, 0.0092], ["Li", "8f", 0.2419, 0.2482, 0.364], ["Li", "8f", 0.245, 0.2497, 0.1155], ["Sb", "4e", 0, 0.7407, 0.25], ["As", "8f", 0.1233, 0.4971, 0.9333], ["As", "8f", 0.1255, 0.0222, 0.6909]], "relaxed_in": "r²SCAN", "starting_structure": "a guess, made by putting other elements into another crystal's structure, and relaxing or resizing it with learned potentials"}, "values": {"mean_charges_e": {"Li": 0.87, "Sb": 0.52, "As": -1.65}, "mean_basin_volumes_Å3": {"Li": 3.9, "Sb": 26.2, "As": 44.7}}, "ground_state": {"method": "r²SCAN", "program": "our DFT code", "energy_above_hull_meV_per_atom": 0, "magnetic_order": "none"}, "notes_on_the_results": {"notes": ["The remaining notes are on the crystal's structure and ground state.", "Without spin–orbit coupling, a narrow gap in r²SCAN of a compound of Sb, Te, Hg or Tl can be too wide as well as too narrow."]}, "run_times": {"this_property": ["Our DFT code, r²SCAN single point with Bader charges (24 atoms, 98 k-points): 21 s on 16 vCPUs (Intel Xeon)."]}}